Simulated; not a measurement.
{"title": "Ordered monolayers of R–PO(OH)₂ (R = undecyl) on bare Cu(100)", "method": "Plane-wave PAW DFT in VASP 6.6.1, at 0 K with no vibrations. rev-vdW-DF2 relaxed the structures, and r²SCAN+rVV10, optB88-vdW and BEEF-vdW are single points on those. The three vdW-DFs use VASP's recommended PAW datasets at 500 eV, and r²SCAN+rVV10 harder ones at 600 eV. The single points have real-space projectors, a dipole correction and on a metal a finer mesh of k-points than the relaxations. Smearing is Gaussian, of 0.15 eV on a metal and otherwise 0.03, and energies are extrapolated to none. At each density, rigid molecules with extended chains were packed from random starts, the learned potential PET-MAD-S with D3 relaxed and varied the best of those, and DFT relaxed the lowest few. The free molecule is the lowest of up to four conformers, with its chain extended. A second search on the potential began from the lowest arrangements of the heads and their protons that it had found with ethyl tails.", "known_errors": "This kind of calculation missed our marks against measured monolayers, each of which was compared at its measured density, or else at the one with the lowest energy per molecule. For 33 layers the change of work function was off by 0.5 to 0.6 eV (69 to 87%, by the functional), mostly too negative, which is about as poor as guessing one value. Only 8 of those were measured from a clean face, and there rev-vdW-DF2 was off by 0.4 eV (56%). The tilts of 22 were off by 23° (109%), mostly too large. The thicknesses of 13 were off by 18%, and the densities of 18 by 19%, both mostly too small. The energies are unchecked. A second, harder search of 55 random layers found a packing over 0.1 eV lower for 3 of them, by up to 0.3 eV (16%). It moved their changes of work function, which depend strongly on the packing, by about 0.14 eV (12%) on average, and by up to 1.6 eV. Finer k-points moved 16 layers' energies by at most 0.02 eV (0.3% on average). The layer is a perfect crystal with at most three molecules in its cell, on a flat face. So small a cell can space the heads unevenly, which overstates a layer's crowding. A real layer has disordered chains, domains and pinholes, and may rebuild the face, as thiolates do on Cu, Ag and Au by binding adatoms. The search started from the stated form of the head, with acidic protons free to move, so another form may be lower. No barrier to forming the layer, or to its falling apart, was calculated. The energies leave out the entropy that a gas loses on binding, and any solvent, so they don't by themselves say which density forms. ", "face": {"name": "bare Cu(100)", "made": "The slab was cut from the bulk crystal, with 4 atomic layers. The lowest 2 are held at the bulk's places. It keeps the lattice constants of r²SCAN+rVV10, and was relaxed again in each layer's own cell."}, "molecule": {"formula": "C₁₁H₂₅O₃P", "smiles": "OP(=O)(O)CCCCCCCCCCC", "R": "undecyl"}, "equation": "R–PO(OH)₂ → RPO₃H* + ½ H₂", "notation": "* marks what is on the face, and a negative energy is downhill from the clean face and the gas. A tilt is from the face's normal, and the thickness runs from the clean face's highest atom to each molecule's highest, both other than H, and is averaged over the cell's molecules. The change of work function is that of the vacuum level over the face, against that under the slab.", "layers": [{"molecules_per_nm²": 5.26, "area_per_molecule_Å²": 19.0, "molecules_in_the_cell": 2, "k_points": "8×6", "energy_of_the_equation_per_molecule_eV": {"rev-vdW-DF2": -2.55, "r²SCAN+rVV10": -2.87, "optB88-vdW": -3.07, "BEEF-vdW": -1.82}, "energy_per_area_in_rev-vdW-DF2_eV_per_nm²": -13.4, "change_of_work_function_eV": {"rev-vdW-DF2": -0.84, "r²SCAN+rVV10": -0.85, "optB88-vdW": -0.76, "BEEF-vdW": -0.67}, "work_function_of_the_clean_slab_eV": {"rev-vdW-DF2": 4.81, "r²SCAN+rVV10": 4.66, "optB88-vdW": 4.83, "BEEF-vdW": 4.73}, "tilt_of_each_tail_degrees": [25, 23], "thickness_Å": 16.0, "gauche_bonds_within_the_cell's_tails": 0, "each_molecule's_bonds_to_the_face_Å": ["O–Cu 1.94", "O–Cu 2.04, O–Cu 2.04, O–Cu 2.07, O–Cu 2.07"], "packings_relaxed_with_the_potential": 234, "DFT's_other_packings_above_it_eV_per_molecule": [0.12, 0.18, 0.18], "doubts": ["Some of these results are doubtful; see the notes after them."], "notes_on_the_results": {"doubts": ["A proton has passed between the cell's heads, which hold 0 and 2 acidic H, so the equation gives only their average form."]}}, {"molecules_per_nm²": 4.51, "area_per_molecule_Å²": 22.2, "molecules_in_the_cell": 2, "k_points": "5×7", "energy_of_the_equation_per_molecule_eV": {"rev-vdW-DF2": -2.59, "r²SCAN+rVV10": -2.93, "optB88-vdW": -3.11, "BEEF-vdW": -1.96}, "energy_per_area_in_rev-vdW-DF2_eV_per_nm²": -11.7, "change_of_work_function_eV": {"rev-vdW-DF2": -0.86, "r²SCAN+rVV10": -0.87, "optB88-vdW": -0.83, "BEEF-vdW": -0.68}, "work_function_of_the_clean_slab_eV": {"rev-vdW-DF2": 4.81, "r²SCAN+rVV10": 4.65, "optB88-vdW": 4.85, "BEEF-vdW": 4.73}, "tilt_of_each_tail_degrees": [38, 39], "thickness_Å": 14.2, "gauche_bonds_within_the_cell's_tails": 0, "each_molecule's_bonds_to_the_face_Å": ["O–Cu 2.07, O–Cu 2.08, O–Cu 2.12", "O–Cu 1.97, O–Cu 2.05"], "packings_relaxed_with_the_potential": 240, "DFT's_other_packings_above_it_eV_per_molecule": [0.09, 0.16, 0.2]}, {"molecules_per_nm²": 3.94, "area_per_molecule_Å²": 25.4, "molecules_in_the_cell": 1, "k_points": "8×8", "energy_of_the_equation_per_molecule_eV": {"rev-vdW-DF2": -2.44, "r²SCAN+rVV10": -2.76, "optB88-vdW": -2.96, "BEEF-vdW": -1.87}, "energy_per_area_in_rev-vdW-DF2_eV_per_nm²": -9.6, "change_of_work_function_eV": {"rev-vdW-DF2": -1.32, "r²SCAN+rVV10": -1.35, "optB88-vdW": -1.34, "BEEF-vdW": -1.14}, "work_function_of_the_clean_slab_eV": {"rev-vdW-DF2": 4.84, "r²SCAN+rVV10": 4.69, "optB88-vdW": 4.87, "BEEF-vdW": 4.77}, "tilt_of_each_tail_degrees": [47], "thickness_Å": 13.0, "gauche_bonds_within_the_cell's_tails": 0, "each_molecule's_bonds_to_the_face_Å": ["O–Cu 2.04, O–Cu 2.16, O–Cu 2.16"], "packings_relaxed_with_the_potential": 240, "DFT's_other_packings_above_it_eV_per_molecule": [0.01, 0.08]}], "between_the_densities": {"molecules_per_nm²_with_the_lowest_energy_per_molecule": {"rev-vdW-DF2": 4.51, "r²SCAN+rVV10": 4.51, "optB88-vdW": 4.51, "BEEF-vdW": 4.51}, "one_density_is_within_0.05_eV_of_the_lowest_in_every_method": true, "energy_of_each_added_molecule_eV": {"from 3.94 to 4.51 per nm²": {"rev-vdW-DF2": -3.6, "r²SCAN+rVV10": -4.2, "optB88-vdW": -4.1, "BEEF-vdW": -2.6}, "from 4.51 to 5.26 per nm²": {"rev-vdW-DF2": -2.3, "r²SCAN+rVV10": -2.5, "optB88-vdW": -2.9, "BEEF-vdW": -1.0}}, "note": "An added molecule's energy is a small difference between two layers, which magnifies their errors several times."}, "structure_of_one_layer": {"molecules_per_nm²": 4.51, "cell_Å": [[-7.552, 2.518, 0.0], [-2.518, -5.035, 0.0], [0.0, 0.0, 42.0]], "atoms_Å": ["Cu -6.29 -1.26 1.00 held", "Cu -5.04 0.00 2.78 held", "Cu -3.78 1.24 4.66", "Cu -5.03 -2.53 6.39", "Cu -6.29 1.26 1.00 held", "Cu -7.55 -2.52 2.78 held", "Cu -6.30 -1.26 4.61", "Cu -5.07 -0.01 6.48", "Cu -3.78 -1.26 1.00 held", "Cu -2.52 0.00 2.78 held", "Cu -3.78 -3.78 4.66", "Cu -2.50 -2.53 6.44", "Cu -3.78 1.26 1.00 held", "Cu -5.04 -2.52 2.78 held", "Cu -3.77 -1.25 4.62", "Cu -2.52 0.03 6.47", "Cu -1.26 -1.26 1.00 held", "Cu 0.00 0.00 2.78 held", "Cu -8.83 -1.27 4.64", "Cu -7.56 0.01 6.35", "Cu -3.78 -3.78 1.00 held", "Cu -2.52 -2.52 2.78 held", "Cu -1.25 -1.24 4.63", "Cu -0.01 -0.00 6.51", "Cu -8.81 -1.26 1.00 held", "Cu -7.55 0.00 2.78 held", "Cu -6.28 1.27 4.66", "Cu -7.52 -2.50 6.48", "O -7.56 -5.89 8.38", "P -6.26 -6.39 9.06", "O -5.04 -6.34 8.11", "O -6.46 -7.87 9.59", "C -5.98 -5.36 10.51", "C -4.83 -5.80 11.43", "C -4.58 -4.77 12.54", "C -3.51 -5.19 13.54", "C -3.19 -4.09 14.56", "C -2.10 -4.47 15.56", "C -1.79 -3.35 16.56", "C -0.69 -3.71 17.56", "C -0.40 -2.60 18.57", "C 0.71 -2.95 19.56", "C 1.00 -1.84 20.57", "H -5.88 -8.60 9.14", "H -6.93 -5.32 11.07", "H -5.80 -4.34 10.11", "H -5.07 -6.78 11.87", "H -3.91 -5.93 10.83", "H -4.30 -3.81 12.07", "H -5.53 -4.58 13.08", "H -2.58 -5.47 13.00", "H -3.83 -6.10 14.07", "H -2.88 -3.17 14.01", "H -4.11 -3.81 15.10", "H -1.18 -4.75 15.02", "H -2.41 -5.38 16.11", "H -2.71 -3.08 17.11", "H -1.49 -2.44 16.00", "H 0.24 -3.96 17.01", "H -0.97 -4.64 18.10", "H -0.12 -1.68 18.03", "H -1.33 -2.36 19.13", "H 0.44 -3.88 20.11", "H 1.64 -3.20 19.00", "H 0.10 -1.61 21.17", "H 1.29 -0.91 20.05", "H 1.81 -2.11 21.26", "O -10.04 -2.15 8.52", "P -8.79 -2.69 9.26", "O -7.50 -2.65 8.44", "O -9.07 -4.19 9.74", "C -8.57 -1.69 10.74", "C -7.37 -2.08 11.61", "C -7.10 -1.02 12.68", "C -5.94 -1.39 13.62", "C -5.64 -0.29 14.64", "C -4.52 -0.65 15.62", "C -4.23 0.46 16.63", "C -3.12 0.10 17.62", "C -2.86 1.21 18.65", "C -1.74 0.87 19.64", "C -1.49 1.99 20.65", "H -8.54 -4.88 9.23", "H -9.51 -1.71 11.32", "H -8.45 -0.66 10.36", "H -7.55 -3.06 12.08", "H -6.48 -2.20 10.97", "H -6.88 -0.06 12.18", "H -8.01 -0.86 13.28", "H -5.03 -1.60 13.02", "H -6.18 -2.33 14.15", "H -5.37 0.64 14.10", "H -6.56 -0.06 15.21", "H -3.60 -0.89 15.05", "H -4.79 -1.58 16.15", "H -5.16 0.70 17.18", "H -3.95 1.38 16.09", "H -2.19 -0.12 17.07", "H -3.40 -0.83 18.16", "H -2.60 2.14 18.11", "H -3.79 1.42 19.20", "H -2.00 -0.06 20.17", "H -0.81 0.66 19.08", "H -2.39 2.18 21.26", "H -1.22 2.93 20.15", "H -0.67 1.73 21.34"]}, "run_times": ["rev-vdW-DF2 relaxation of a molecule in VASP, with the learned potential PET-MAD-S choosing the steps, 4 runs (40 atoms): 436 to 760 s each on 32 vCPUs (AMD EPYC).", "single points of a molecule in VASP, in rev-vdW-DF2, optB88-vdW, BEEF-vdW (40 atoms): 299 s on 32 vCPUs (Intel Xeon).", "single points of a molecule in VASP, in r²SCAN+rVV10 (40 atoms): 511 s on 32 vCPUs (AMD EPYC).", "rev-vdW-DF2 relaxation of a molecule in VASP, with the learned potential PET-MAD-S choosing the steps (2 atoms): 160 s on 8 vCPUs (AMD EPYC).", "single points of a molecule in VASP, in rev-vdW-DF2, optB88-vdW, BEEF-vdW (2 atoms): 206 s on 8 vCPUs (AMD EPYC).", "single points of a molecule in VASP, in r²SCAN+rVV10 (2 atoms): 183 s on 8 vCPUs (AMD EPYC).", "search over packings with the learned potential PET-MAD-S and D3, 12 runs (48 to 106 atoms): 271 to 1,014 s each on 32 vCPUs (AMD EPYC, Intel Xeon).", "rev-vdW-DF2 relaxation in VASP, with the learned potential PET-MAD-S choosing the steps, 13 runs (55 to 106 atoms): 1,008 to 5,330 s each on 32 vCPUs (AMD EPYC, Intel Xeon).", "rev-vdW-DF2 relaxation in VASP, with the learned potential PET-MAD-S choosing the steps, 8 runs (16 to 28 atoms): 561 to 1,413 s each on 16 vCPUs (AMD EPYC).", "single points in VASP, in rev-vdW-DF2, optB88-vdW, BEEF-vdW, 4 runs (55 to 106 atoms): 1,476 to 2,872 s each on 32 vCPUs (AMD EPYC).", "single points in VASP, in r²SCAN+rVV10, 6 runs (16 to 106 atoms): 675 to 3,456 s each on 32 vCPUs (AMD EPYC, Intel Xeon).", "single points in VASP, in rev-vdW-DF2, with spin, 3 runs (55 to 106 atoms): 789 to 1,255 s each on 32 vCPUs (AMD EPYC).", "single points in VASP, in rev-vdW-DF2, optB88-vdW, BEEF-vdW, 4 runs (16 to 28 atoms): 1,413 to 3,176 s each on 16 vCPUs (AMD EPYC, Intel Xeon).", "search over packings with the learned potential PET-MAD-S and D3, 6 runs (28 to 55 atoms): 141 to 635 s each on 16 vCPUs (AMD EPYC, Intel Xeon)."]}